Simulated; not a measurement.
{"series": "Competing phases: a (110) superlattice of rutile TiO₂ and another oxide, with 1 and 1 planes of cations in turn, stress-free", "what_changes": "that oxide", "about": "These values are gathered from the members' own records, and the series may have further members that aren't given here. A pair of members is compared in the methods that have both. The methods disagree on it if two put it in opposite orders, each by more than any stated margin, and it's otherwise too close to tell if one is within that margin. Signs are counted likewise. A percentage is null where the mean size is within the margin. Agreement between methods doesn't show that they're right.", "quantities": [{"quantity": "its energy over the compounds into which it could split, in meV per formula unit", "methods_and_checks": ["DFT in VASP at 0 K, in small ordered cells, from structures that the learned potential PET-MAD proposed. Each functional has its own relaxations, but for HSE06, which is on the r²SCAN+rVV10 structures. For such cells it has no check against measurements."], "members": [{"member": "GeO₂", "r²SCAN+rVV10": 39.3, "PBEsol": 23.2, "LDA": 27.0, "HSE06": 40.5}, {"member": "SnO₂", "r²SCAN+rVV10": 88.0, "PBEsol": 89.5, "LDA": 102.6, "HSE06": 82.8}], "agreement": {"margin": 1.5, "all methods": {"on_each_member's_sign": {"agree": 2, "disagree": 0}, "on_each_pair's_order": {"agree": 1, "disagree": 0}}, "PBEsol against r²SCAN+rVV10": {"on_each_member's_sign": {"agree": 2, "disagree": 0}, "on_each_pair's_order": {"agree": 1, "disagree": 0}, "mean_difference": -7.3, "mean_absolute_difference_as_percent_of_the_mean_size": 13.8, "mean_absolute_difference_in_changes_between_members_as_percent_of_their_mean_size": 36.1}, "LDA against r²SCAN+rVV10": {"on_each_member's_sign": {"agree": 2, "disagree": 0}, "on_each_pair's_order": {"agree": 1, "disagree": 0}, "mean_difference": 1.15, "mean_absolute_difference_as_percent_of_the_mean_size": 21.1, "mean_absolute_difference_in_changes_between_members_as_percent_of_their_mean_size": 55.2}, "HSE06 against r²SCAN+rVV10": {"on_each_member's_sign": {"agree": 2, "disagree": 0}, "on_each_pair's_order": {"agree": 1, "disagree": 0}, "mean_difference": -2.0, "mean_absolute_difference_as_percent_of_the_mean_size": 5.0, "mean_absolute_difference_in_changes_between_members_as_percent_of_their_mean_size": 13.1}}}]}